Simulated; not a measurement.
{"formula": "FrHoCdSe3", "space_group": "Cmcm", "property": "effective masses", "method": {"name": "r²SCAN+rVV10 without spin–orbit coupling or phonons, as the bare bands' conductivity masses, averaged over each edge's carriers at 300 K", "program": "Our DFT code and BoltzTraP2 26.3.1", "known_error": "We have no test with 4f electrons in the core, and in our tests against HSE06 with spin–orbit coupling, r²SCAN's mean masses were 8% off for the electrons of 12 semiconductors and 13% off for the holes of nine, which were mostly too light."}, "notes": ["A carrier's mass is the harmonic mean over directions.", "The distance to the next band is the least at one k-point, among the states within 0.1 eV of the edge.", "Spin–orbit coupling on its heavy atoms can change the masses markedly.", "Real 4f levels, which are left out, can lie within the gap, and then take the place of a band edge.", "The remaining notes are on the crystal's structure and ground state.", "Nearly all the compounds of Fr from which the hull is built are copies of like elements' compounds, so a missing competing phase is likelier than usual.", "Ho is calculated as trivalent, with its 4f electrons held in the core, so their moment and levels are left out. Its PAW file is pslibrary's, regenerated with an added f projector that was set by agreement with VASP.", "The gap in r²SCAN+rVV10 is usually too narrow, but the 4f levels that are left out, above all Pr's and Tb's, can really lie inside a wide gap, and make the real one narrower still.", "With spin–orbit coupling a gap in r²SCAN+rVV10 is usually too narrow, so it needn't be nearer the real one than the gap without.", "The ground state's values with spin–orbit coupling are our DFT code's without it, plus the changes that VASP finds in r²SCAN, since our DFT code can't add it with our PAW files that hold 4f electrons in the core."], "caution": "The crystal's structure or ground state is in some doubt; see the notes after the results.", "structure": {"cell": {"a": 4.229, "b": 16.156, "c": 11.046}, "sites": [["Fr", "4c", 0, 0.2573, 0.25], ["Ho", "4a", 0, 0, 0], ["Cd", "4c", 0, 0.5434, 0.25], ["Se", "4c", 0, 0.9429, 0.25], ["Se", "8f", 0, 0.3822, 0.5423]], "relaxed_in": "r²SCAN+rVV10", "starting_structure": "a guess, made by putting other elements into another crystal's structure, with its cell estimated from like compounds, by learned potentials and a fit to DFT's volumes"}, "values": {"electron_mass_mₑ": 0.26, "electron_masses_by_direction_mₑ": {"along c": 0.24, "along a": 0.26, "along b": 0.29}, "electron_density_of_states_mass_mₑ": 0.25, "effective_density_of_conduction_states_at_300_K_per_cm3": 3.2e+18, "conduction_bottom_at": "Γ", "distance_to_the_next_conduction_band_eV": 0.24, "hole_mass_mₑ": 0.79, "hole_masses_by_direction_mₑ": {"along a": 0.36, "along c": 1.3, "along b": 4.7}, "hole_density_of_states_mass_mₑ": 1.2, "effective_density_of_valence_states_at_300_K_per_cm3": 3.4e+19, "valence_top_at": "Γ", "distance_to_the_next_valence_band_eV": 0.0}, "ground_state": {"method": "r²SCAN+rVV10", "program": "our DFT code", "energy_above_hull_meV_per_atom": 0, "magnetic_order_without_4f_moments": "none"}, "notes_on_the_results": {"notes": ["The remaining notes are on the crystal's structure and ground state.", "The ground state's band edges weren't searched for again with spin–orbit coupling, so its gap with that may be too wide."]}, "run_times": {"this_property": ["Our DFT code, r²SCAN+rVV10 single point with band energies, 6 runs (12 atoms, 24 k-points): from 9 s (bands at 34 k-points) to 3.2 min (bands at 320 k-points) on 16 vCPUs, summing to 6.4 min.", "BoltzTraP2, band interpolation and Boltzmann transport (12 atoms, 6 bands, 650 irreducible k-points): 13 s on 4 vCPUs (Intel Xeon).", "Together these used 1.7 vCPU-hours."]}}